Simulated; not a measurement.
{"material": "Pnma LaYO₃(110) on C2/m NiPS₃(001)", "family": "junctions of semiconductors and insulators", "design": {"substrate": "NiPS3", "film": "LaYO3", "fit": 1}, "method": "One abrupt interface between two stoichiometric slabs in vacuum, at 0 K, with the film strained to the substrate. Indices are on the axes of each space group's standard setting. Each crystal was relaxed beforehand in r²SCAN+rVV10 in VASP. The learned potential PET-MAD ranked its faces and endings, and with D3 chose the arrangement, and but for magnetic metals and some other magnets set the film's thinning and inner displacements and each slab's far face, which DFT holds as they are. r²SCAN+rVV10 in our DFT code (PAW, 480 eV, dipole correction) relaxed up to 6 Å on each side of the interface, and the same atoms of each slab alone, for up to three pairs of endings. The values are those of the pair with the highest work of separation less the cost of its two cuts, which is the potential's less what the bare slabs gain in DFT. Band edges are those of the unstrained bulk crystals in HSE06, plus any spin–orbit shift from r²SCAN in VASP, lined up by the atoms' potentials in each slab's middle, and followed to the interface along any field there.", "check_against_measurements": {"summary": "The valence offsets were compared with published measurements on 103 pairs, whatever face was measured, and the conduction offsets on 40, many of them derived from measured gaps. They were 0.91 and 0.93 eV off (root mean square). Half of the valence offsets were within 0.38 eV, but 19 missed by over 1 eV, and the worst by 3.9 eV. Sorted afterwards, those with a face that is said to be made neutral by a partly filled plane, or with a warning of a field, did no better than predicting no change, and those with a gap of over 6 eV were about 1.2 eV off. The work and the dipole are unchecked. About a fifth of the library was added after this comparison: most of its magnets, ordered alloys and semimetals, every crystal of over 24 atoms, and those with Pr, Nd or a noble gas.", "properties": {"valence offset": {"bar": "missed, with a mean error in a change of 0.92 eV, against a bar of 0.35 and 1.76 for predicting no change", "least_change_taken_as_resolved": "0.95 eV"}, "conduction offset": {"bar": "missed, with a mean error in a change of 0.70 eV, against a bar of 0.35 and 1.42 for predicting no change", "least_change_taken_as_resolved": "0.95 eV"}}}, "warnings": ["HSE06 can miss a magnet's gap by over 1 eV. It makes those of iron(III)'s and chromium(III)'s oxides too wide, and those of manganese(II)'s compounds too narrow.", "Nothing tests how far the two crystals would react in time, or whether this interface could be grown. Other faces, endings or oxygen contents can give very different values."], "caution": "Some of these results are doubtful; see the notes after them.", "substrate": {"formula": "NiPS3", "space_group": "C2/m", "lattice_lengths_A": [5.801, 10.041, 6.612], "face": "(001)", "cells_in_the_ending": 1, "outer_planes_before_relaxing": "S₆, P₂ at 0.5 Å, Ni₄ at 1.5 Å, P₂ at 2.6 Å", "on_the_relaxed_bare_face": "each element's outermost atom lies at a depth of 0.0 Å for S, 0.5 Å for P and 1.5 Å for Ni", "space_group_note": "The group is that without the spins. The cell was relaxed in a magnetic order of lower symmetry.", "hse06_gap_eV": 2.99, "r2scan_rvv10_gap_without_spin_orbit_coupling_eV": 1.57, "spin_orbit_coupling_included": false, "bare_ionisation_energy_eV": 6.81, "bare_electron_affinity_eV": 3.82}, "film": {"formula": "LaYO3", "space_group": "Pnma", "lattice_lengths_A": [6.075, 8.487, 5.868], "face": "(110)", "cells_in_the_ending": 1, "outer_planes_before_relaxing": "La, O₂ at 0.4 Å, O at 0.9 Å, Y₂ at 1.5 Å (the cut goes through a plane of LaO₃, and leaves it partly filled, with O₂)", "on_the_relaxed_bare_face": "each element's outermost atom lies at a depth of 0.0 Å for La, 0.2 Å for O and 1.3 Å for Y", "note": "The lattice lengths are the unstrained crystal's, and the bare levels the strained film's.", "hse06_gap_eV": 6.36, "r2scan_rvv10_gap_without_spin_orbit_coupling_eV": 4.99, "spin_orbit_coupling_included": true, "bare_ionisation_energy_eV": 5.22, "bare_electron_affinity_eV": -1.13}, "fit": "1 cell of LaYO₃(110) on 1 of NiPS₃(001), with [001] along [100], in 58.2 Å² and 160 atoms; the film is strained by −1.1% and −3.8% in the plane and +2.1% along its normal", "values": {"valence_offset_eV": 0.95, "conduction_offset_eV": 4.31, "work_of_separation_J_per_m2": 0.37, "shortest_distance_across_A": 3.23, "interface_dipole_eV": -0.64, "alignment": "staggered (type II), with the lower conduction edge in NiPS₃ and the higher valence edge in LaYO₃"}, "standard_errors": {}, "definitions": {"valence_offset_eV": "The film's valence edge less the substrate's.", "conduction_offset_eV": "The film's conduction edge less the substrate's.", "work_of_separation_J_per_m2": "The energy to part the interface into two relaxed slabs, with the film still strained.", "shortest_distance_across_A": "The shortest distance between an atom of the substrate and one of the film.", "interface_dipole_eV": "How far joining raises the film's levels against the substrate's, from where a common vacuum level puts them."}, "search": ["the learned potential PET-MAD, with D3's dispersion, relaxed 32 placings, and has a work of separation of 0.63 J/m² for this one", "NiPS₃ ends, before relaxing and in one cell of its face, in S₆, P₂ at 0.5 Å, Ni₄ at 1.5 Å, P₂ at 2.6 Å", "LaYO₃ ends, before relaxing and in one cell of its face, in La, O₂ at 0.4 Å, O at 0.9 Å, Y₂ at 1.5 Å (the cut goes through a plane of LaO₃, and leaves it partly filled, with O₂)", "the potential has no spin, and was given Mg in place of Ni", "in the search, magnetic NiPS₃ kept its bulk's structure throughout"], "other_endings": [], "bonding": "shortest distance across 3.23 Å (La–S, the film's atom first); contacts within 1.17 times their covalent radii and 0.7 Å of both atoms' shortest: La–S 5.2 per nm² at 3.23–3.37 Å", "magnetism": ["bulk NiPS₃ is antiferromagnetic, with 1.4 µB on Ni, which came lowest from 10 collinear starts in VASP's r²SCAN before it was relaxed, though another nearly ties with it; longer and non-collinear orders weren't tried, and the real crystal's may differ", "in our DFT code's spheres, which differ from VASP's, its magnetic atoms nearest the interface have 1.4 µB on Ni, against 1.4 µB on Ni at the bare face; inside the slab they have 1.4 µB on Ni", "NiPS₃'s cells are counted as magnetic ones, and its slab's moments needn't cancel", "with spins started as in the bulk, the joined cell has 0.0 µB, and its parts 0.0"], "moments_of_the_structures_atoms_bohr_magnetons": [0.0, -0.0, 0.07, -0.07, -0.07, 0.07, -0.0, 0.0, 1.39, -1.39, -1.39, 1.39, 0.0, 0.0, -0.07, 0.07, 0.07, -0.07, -0.0, 0.0, -0.0, 0.0, 0.07, -0.07, -0.07, 0.07, -0.0, 0.0, 1.39, -1.39, -1.39, 1.39, 0.0, -0.0, -0.07, 0.07, 0.07, -0.07, -0.0, 0.0, 0.0, 0.0, 0.07, -0.07, -0.07, 0.07, -0.0, -0.0, 1.39, -1.39, -1.39, 1.39, -0.0, -0.0, -0.07, 0.07, 0.07, -0.07, -0.0, 0.0, -0.0, 0.0, 0.07, -0.08, -0.07, 0.07, -0.0, -0.0, 1.38, -1.38, -1.38, 1.37, -0.0, -0.0, -0.07, 0.07, 0.07, -0.07, -0.0, 0.0, -0.0, 0.0, 0.0, 0.0, -0.0, 0.0, 0.0, -0.0, -0.0, 0.0, -0.0, -0.0, 0.0, 0.0, -0.0, 0.0, 0.0, -0.0, -0.0, 0.0, 0.0, -0.0, 0.0, 0.0, -0.0, -0.0, 0.0, 0.0, -0.0, 0.0, 0.0, -0.0, 0.0, 0.0, -0.0, 0.0, 0.0, 0.0, -0.0, 0.0, 0.0, 0.0, -0.0, 0.0, -0.0, -0.0, 0.0, 0.0, -0.0, 0.0, 0.0, 0.0, 0.0, 0.0, -0.0, -0.0, -0.0, 0.0, 0.0, 0.0, 0.0, -0.0, 0.0, 0.0, -0.0, 0.0, 0.0, -0.0, 0.0, 0.0, 0.0, 0.0, 0.0, 0.0, -0.0, 0.0, 0.01, 0.0, -0.01, 0.0], "structure": {"cell_A": [[5.801, 0.0, 0.0], [0.0, 10.041, 0.0], [0.0, 0.0, 60.48]], "symbols": "S S S S S S P P Ni Ni Ni Ni P P S S S S S S S S S S S S P P Ni Ni Ni Ni P P S S S S S S S S S S S S P P Ni Ni Ni Ni P P S S S S S S S S S S S S P P Ni Ni Ni Ni P P S S S S S S La O O O Y Y O O La O O La O O Y Y O O La O O La O O Y Y O O La O O La O O Y Y O O La O O La O O Y Y O O La O O La O O Y Y O O La O O La O O Y Y O O La O O La O O Y Y O O O La", "substrate_atoms": 80, "positions_from_the_learned_potential_A": [[2.44, 7.53, 7.88], [5.34, 2.51, 7.88], [5.41, 9.25, 7.89], [5.41, 5.81, 7.89], [2.51, 4.23, 7.89], [2.51, 0.79, 7.89], [4.42, 7.53, 8.33], [1.52, 2.51, 8.33], [4.41, 0.84, 9.41], [4.41, 4.18, 9.41], [1.51, 5.86, 9.41], [1.51, 9.2, 9.41], [4.41, 7.53, 10.49], [1.5, 2.51, 10.49], [3.42, 5.81, 10.93], [3.42, 9.25, 10.93], [0.52, 0.79, 10.93], [0.52, 4.23, 10.93], [0.59, 7.53, 10.94], [3.49, 2.51, 10.94], [4.35, 7.53, 14.21], [1.45, 2.51, 14.21], [1.52, 9.25, 14.22], [1.52, 5.81, 14.22], [4.42, 4.23, 14.22], [4.42, 0.79, 14.22], [0.53, 7.53, 14.66], [3.43, 2.51, 14.66], [0.52, 0.84, 15.74], [0.52, 4.18, 15.74], [3.43, 5.86, 15.74], [3.43, 9.2, 15.74], [0.52, 7.53, 16.82], [3.42, 2.51, 16.82], [5.33, 5.81, 17.26], [5.33, 9.25, 17.26], [2.43, 0.79, 17.26], [2.43, 4.23, 17.26], [2.5, 7.53, 17.27], [5.4, 2.51, 17.27], [0.46, 7.53, 20.54], [3.36, 2.51, 20.54], [3.43, 9.25, 20.54], [3.43, 5.81, 20.54], [0.53, 4.23, 20.54], [0.53, 0.79, 20.54], [2.44, 7.53, 20.99], [5.35, 2.51, 20.99], [2.44, 0.84, 22.07], [2.44, 4.18, 22.07], [5.34, 5.86, 22.07], [5.34, 9.2, 22.07], [2.43, 7.53, 23.15], [5.33, 2.51, 23.15], [1.44, 5.81, 23.59], [1.44, 9.25, 23.59], [4.34, 0.79, 23.59], [4.34, 4.23, 23.59], [4.41, 7.53, 23.6], [1.51, 2.51, 23.6], [2.38, 7.53, 26.87], [5.28, 2.51, 26.87], [5.35, 9.25, 26.87], [5.35, 5.81, 26.87], [2.45, 4.23, 26.87], [2.45, 0.79, 26.87], [4.36, 7.53, 27.32], [1.46, 2.51, 27.32], [4.35, 0.84, 28.4], [4.35, 4.18, 28.4], [1.45, 5.86, 28.4], [1.45, 9.2, 28.4], [4.34, 7.53, 29.48], [1.44, 2.51, 29.48], [3.35, 5.81, 29.92], [3.35, 9.25, 29.92], [0.45, 0.79, 29.92], [0.45, 4.23, 29.92], [0.53, 7.53, 29.93], [3.43, 2.51, 29.93], [4.46, 0.35, 52.6], [5.41, 2.37, 52.25], [2.31, 0.68, 52.22], [3.71, 8.23, 51.9], [1.72, 8.79, 51.22], [4.52, 3.96, 51.15], [5.61, 10.0, 50.62], [0.78, 7.06, 50.34], [1.35, 1.94, 50.39], [3.55, 5.41, 49.85], [0.37, 4.04, 49.87], [4.45, 7.54, 49.77], [3.63, 2.51, 49.83], [2.6, 9.56, 49.42], [4.41, 0.66, 48.74], [1.59, 5.63, 48.85], [0.45, 1.7, 48.13], [5.17, 8.84, 47.8], [4.53, 3.87, 47.76], [2.62, 7.16, 47.54], [5.62, 5.88, 47.44], [1.61, 9.2, 47.24], [2.31, 4.22, 47.21], [3.33, 1.22, 46.91], [1.53, 2.35, 46.27], [4.43, 7.38, 46.26], [5.53, 3.49, 45.62], [0.77, 0.48, 45.31], [1.44, 5.52, 45.26], [3.31, 8.89, 45.06], [0.41, 7.57, 44.95], [4.34, 0.89, 44.75], [3.67, 5.93, 44.7], [2.63, 2.92, 44.39], [4.43, 4.06, 43.74], [1.53, 9.08, 43.74], [0.43, 5.19, 43.09], [5.2, 2.18, 42.78], [4.52, 7.22, 42.73], [2.65, 0.54, 42.54], [5.55, 9.27, 42.42], [1.62, 2.59, 42.23], [2.3, 7.63, 42.18], [3.33, 4.62, 41.87], [1.53, 5.76, 41.22], [4.43, 0.74, 41.22], [5.53, 6.89, 40.57], [0.77, 3.88, 40.26], [1.44, 8.92, 40.21], [3.31, 2.25, 40.01], [0.41, 0.93, 39.9], [4.34, 4.29, 39.71], [3.67, 9.34, 39.66], [2.63, 6.32, 39.34], [4.43, 7.46, 38.7], [1.53, 2.44, 38.7], [0.44, 8.59, 38.07], [5.23, 5.59, 37.78], [4.51, 0.6, 37.68], [2.74, 3.94, 37.56], [5.51, 2.65, 37.45], [1.65, 5.93, 37.15], [2.27, 0.96, 37.2], [3.36, 8.13, 36.86], [1.53, 9.14, 36.22], [4.51, 4.19, 36.12], [5.53, 0.28, 35.53], [0.8, 7.32, 35.06], [1.56, 2.26, 35.21], [3.28, 5.76, 35.12], [0.69, 4.45, 35.17], [4.29, 7.88, 34.59], [3.7, 2.76, 34.66], [2.76, 9.9, 34.43], [4.62, 1.06, 33.68], [1.7, 5.8, 33.75], [0.84, 1.62, 33.13], [5.18, 9.14, 32.81], [2.67, 7.43, 32.81], [1.55, 9.41, 32.49]], "relaxed_positions_A": [[2.44, 7.53, 7.88], [5.34, 2.51, 7.88], [5.41, 9.25, 7.89], [5.41, 5.81, 7.89], [2.51, 4.23, 7.89], [2.51, 0.79, 7.89], [4.42, 7.53, 8.33], [1.52, 2.51, 8.33], [4.41, 0.84, 9.41], [4.41, 4.18, 9.41], [1.51, 5.86, 9.41], [1.51, 9.2, 9.41], [4.41, 7.53, 10.49], [1.5, 2.51, 10.49], [3.42, 5.81, 10.93], [3.42, 9.25, 10.93], [0.52, 0.79, 10.93], [0.52, 4.23, 10.93], [0.59, 7.53, 10.94], [3.49, 2.51, 10.94], [4.35, 7.53, 14.21], [1.45, 2.51, 14.21], [1.52, 9.25, 14.22], [1.52, 5.81, 14.22], [4.42, 4.23, 14.22], [4.42, 0.79, 14.22], [0.53, 7.53, 14.66], [3.43, 2.51, 14.66], [0.52, 0.84, 15.74], [0.52, 4.18, 15.74], [3.43, 5.86, 15.74], [3.43, 9.2, 15.74], [0.52, 7.53, 16.82], [3.42, 2.51, 16.82], [5.33, 5.81, 17.26], [5.33, 9.25, 17.26], [2.43, 0.79, 17.26], [2.43, 4.23, 17.26], [2.5, 7.53, 17.27], [5.4, 2.51, 17.27], [0.46, 7.53, 20.54], [3.36, 2.51, 20.54], [3.43, 9.25, 20.54], [3.43, 5.81, 20.54], [0.53, 4.23, 20.54], [0.53, 0.79, 20.54], [2.44, 7.53, 20.99], [5.35, 2.51, 20.99], [2.44, 0.84, 22.07], [2.44, 4.18, 22.07], [5.34, 5.86, 22.07], [5.34, 9.2, 22.07], [2.43, 7.53, 23.15], [5.33, 2.51, 23.15], [1.44, 5.81, 23.59], [1.44, 9.25, 23.59], [4.34, 0.79, 23.59], [4.34, 4.23, 23.59], [4.41, 7.53, 23.6], [1.51, 2.51, 23.6], [2.37, 7.51, 26.87], [5.28, 2.53, 26.88], [5.33, 9.24, 26.87], [5.35, 5.81, 26.89], [2.45, 4.23, 26.89], [2.44, 0.8, 26.86], [4.35, 7.52, 27.35], [1.46, 2.52, 27.34], [4.34, 0.85, 28.37], [4.35, 4.19, 28.42], [1.45, 5.86, 28.41], [1.44, 9.19, 28.36], [4.33, 7.52, 29.53], [1.45, 2.51, 29.51], [3.35, 5.79, 29.95], [3.34, 9.27, 29.87], [0.43, 0.78, 29.88], [0.45, 4.23, 29.96], [0.53, 7.52, 29.94], [3.43, 2.49, 29.97], [4.46, 0.35, 52.62], [5.42, 2.37, 52.27], [2.32, 0.68, 52.24], [3.72, 8.23, 51.92], [1.73, 8.79, 51.24], [4.53, 3.96, 51.17], [5.62, 10.0, 50.64], [0.79, 7.06, 50.35], [1.36, 1.94, 50.41], [3.55, 5.41, 49.87], [0.38, 4.04, 49.89], [4.46, 7.54, 49.79], [3.64, 2.51, 49.85], [2.61, 9.56, 49.44], [4.42, 0.66, 48.76], [1.59, 5.63, 48.86], [0.46, 1.7, 48.15], [5.18, 8.84, 47.82], [4.54, 3.87, 47.78], [2.63, 7.16, 47.56], [5.63, 5.88, 47.46], [1.62, 9.2, 47.26], [2.31, 4.22, 47.23], [3.34, 1.22, 46.93], [1.54, 2.35, 46.29], [4.44, 7.38, 46.28], [5.54, 3.49, 45.64], [0.77, 0.48, 45.33], [1.45, 5.52, 45.28], [3.32, 8.89, 45.08], [0.42, 7.57, 44.97], [4.35, 0.89, 44.77], [3.67, 5.93, 44.72], [2.64, 2.92, 44.41], [4.44, 4.06, 43.76], [1.54, 9.08, 43.76], [0.44, 5.19, 43.11], [5.2, 2.18, 42.8], [4.53, 7.22, 42.75], [2.66, 0.54, 42.56], [5.56, 9.27, 42.44], [1.63, 2.59, 42.25], [2.3, 7.63, 42.2], [3.34, 4.62, 41.89], [1.54, 5.76, 41.24], [4.44, 0.74, 41.24], [5.54, 6.89, 40.59], [0.77, 3.88, 40.28], [1.45, 8.92, 40.23], [3.32, 2.25, 40.03], [0.42, 0.93, 39.92], [4.35, 4.29, 39.73], [3.67, 9.34, 39.68], [2.64, 6.32, 39.36], [4.44, 7.46, 38.72], [1.54, 2.44, 38.72], [0.44, 8.57, 38.05], [5.22, 5.61, 37.75], [4.52, 0.6, 37.72], [2.73, 3.92, 37.52], [5.54, 2.65, 37.43], [1.65, 5.94, 37.2], [2.28, 0.96, 37.2], [3.37, 8.13, 36.86], [1.53, 9.15, 36.25], [4.51, 4.19, 36.13], [5.55, 0.27, 35.5], [0.82, 7.38, 34.98], [1.57, 2.28, 35.24], [3.29, 5.78, 35.13], [0.67, 4.45, 35.15], [4.29, 7.88, 34.61], [3.7, 2.78, 34.62], [2.78, 9.9, 34.44], [4.62, 1.07, 33.7], [1.7, 5.8, 33.79], [0.83, 1.62, 33.09], [5.14, 9.16, 32.73], [2.67, 7.37, 32.71], [1.54, 9.38, 32.55]], "largest_force_eV_per_A": 0.075}, "notes_on_the_results": {"warnings": ["In the slab of LaYO₃, the elements' potentials have shifted from the bulk's by amounts that differ by 0.26 eV, and their mean places its edges.", "LaYO₃'s bare levels, and so the dipole, are those of its partly filled plane, and may be far from a real surface's. So may the line-up, where the crystals hardly bond."]}, "run_times": ["structure search with the learned potential PET-MAD and D3 (160 atoms): 215 s on 16 vCPUs (Intel Xeon).", "r²SCAN+rVV10 potentials and edges of a bulk crystal in our DFT code, 2 runs (20 atoms): 8 to 22 s each on 16 vCPUs (AMD EPYC).", "HSE06 band edges of a bulk crystal in our DFT code (20 atoms): 23 s on 16 vCPUs (AMD EPYC).", "HSE06 band edges of a bulk crystal in our DFT code (20 atoms): 29 s on 60 vCPUs (AMD EPYC).", "r²SCAN+rVV10 relaxation of a slab in our DFT code, 3 runs (80 to 160 atoms): 85 to 1,814 s each on 16 vCPUs (AMD EPYC).", "r²SCAN+rVV10 single point of a slab in our DFT code, 3 runs (80 to 160 atoms): 55 to 376 s each on 16 vCPUs (AMD EPYC, Intel Xeon)."]}